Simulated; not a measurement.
{"material": "R-3c Al₂O₃(0001) on Pn-3m SiC₂N₄(111)", "family": "junctions of semiconductors and insulators", "design": {"substrate": "SiC2N4", "film": "Al2O3", "fit": 1}, "method": "One abrupt interface between two stoichiometric slabs in vacuum, at 0 K, with the film strained to the substrate. Indices are on the axes of each space group's standard setting. Each crystal was relaxed beforehand in r²SCAN+rVV10 in VASP. The learned potential PET-MAD ranked its faces and endings, and with D3 chose the arrangement, and but for magnetic metals and some other magnets set the film's thinning and inner displacements and each slab's far face, which DFT holds as they are. r²SCAN+rVV10 in our DFT code (PAW, 480 eV, dipole correction) relaxed up to 6 Å on each side of the interface, and the same atoms of each slab alone, for up to three pairs of endings. The values are those of the pair with the highest work of separation less the cost of its two cuts, which is the potential's less what the bare slabs gain in DFT. That pair's bare substrate is then looked up in a table, made once beforehand, of the slabs that this library's calculations relaxed for the same cut of that face. The lowest in the same cell and on the same k-mesh is taken, unless one on another mesh, or in a smaller cell that tiles this one, is clearly lower. Any with more paired anions is passed over. The table's slab is run as it stands, in this cell and on this k-mesh, and here it's 0.32 J/m² lower than the search's own. So the work of separation, the substrate's bare levels and the dipole are that slab's. The bare film is the search's own, and may not be its lowest. The field that carries the joined cell's band edges to the interface is still fitted with the search's own slab. Band edges are those of the unstrained bulk crystals in HSE06, plus any spin–orbit shift, lined up by the atoms' potentials in each slab's middle, and followed to the interface along any field there.", "check_against_measurements": {"summary": "The valence offsets were compared with published measurements on 103 pairs, whatever face was measured, and the conduction offsets on 40, many of them derived from measured gaps. They were 0.91 and 0.93 eV off (root mean square). Half of the valence offsets were within 0.38 eV, but 19 missed by over 1 eV, and the worst by 3.9 eV. Sorted afterwards, those with a face that is said to be made neutral by a partly filled plane, or with a warning of a field, did no better than predicting no change, and those with a gap of over 6 eV were about 1.2 eV off. The work and the dipole are unchecked. About a fifth of the library was added after this comparison: most of its magnets, ordered alloys and semimetals, every crystal of over 24 atoms, and those with Pr, Nd or a noble gas.", "properties": {"valence offset": {"bar": "missed, with a mean error in a change of 0.92 eV, against a bar of 0.35 and 1.76 for predicting no change", "least_change_taken_as_resolved": "0.95 eV"}, "conduction offset": {"bar": "missed, with a mean error in a change of 0.70 eV, against a bar of 0.35 and 1.42 for predicting no change", "least_change_taken_as_resolved": "0.95 eV"}}}, "known_limit": "Our DFT code often warns that a k-mesh, which is shifted off Γ, lacks the crystal's symmetry. For 107 bulk crystals with that warning, the HSE06 gaps were within 0.1 eV of VASP's. Its effect on the slabs is untested.", "warnings": ["Nothing tests how far the two crystals would react in time, or whether this interface could be grown. Other faces, endings or oxygen contents can give very different values."], "caution": "Some of these results are doubtful; see the notes after them.", "substrate": {"formula": "SiC2N4", "space_group": "Pn-3m", "lattice_lengths_A": [6.639, 6.639, 6.639], "face": "(111)", "cells_in_the_ending": 1, "outer_planes_before_relaxing": "SiN, N₃ at 0.8 Å, C₄ at 1.2 Å, N₃ at 1.6 Å", "on_the_relaxed_bare_face": "each element's outermost atom lies at a depth of 0.0 Å for N, 0.7 Å for C and 0.9 Å for Si", "hse06_gap_eV": 5.56, "r2scan_rvv10_gap_without_spin_orbit_coupling_eV": 4.79, "spin_orbit_coupling_included": false, "bare_ionisation_energy_eV": null, "bare_electron_affinity_eV": null}, "film": {"formula": "Al2O3", "space_group": "R-3c", "lattice_lengths_A": [4.749, 4.749, 12.952], "face": "(0001)", "cells_in_the_ending": 1, "outer_planes_before_relaxing": "Al, O₃ at 0.8 Å, Al at 1.7 Å, Al at 2.2 Å", "on_the_relaxed_bare_face": "each element's outermost atom lies at a depth of 0.0 Å for Al and 0.2 Å for O", "note": "The lattice lengths are the unstrained crystal's, and the bare levels the strained film's.", "hse06_gap_eV": 8.2, "r2scan_rvv10_gap_without_spin_orbit_coupling_eV": 7.18, "spin_orbit_coupling_included": false, "bare_ionisation_energy_eV": 7.33, "bare_electron_affinity_eV": -0.86}, "fit": "4 cells of Al₂O₃(0001) on 1 of SiC₂N₄(111), with [2-1-10] along [10-1], in 76.4 Å² and 230 atoms; the film is strained by −1.1% and −1.1% in the plane and +0.6% along its normal", "values": {"valence_offset_eV": -0.44, "conduction_offset_eV": 2.19, "work_of_separation_J_per_m2": 1.24, "shortest_distance_across_A": 1.63, "interface_dipole_eV": null, "alignment": "straddling (type I), with the lower conduction edge in SiC₂N₄ and the higher valence edge in SiC₂N₄"}, "standard_errors": {}, "definitions": {"valence_offset_eV": "The film's valence edge less the substrate's.", "conduction_offset_eV": "The film's conduction edge less the substrate's.", "work_of_separation_J_per_m2": "The energy to part the interface into two relaxed slabs, with the film still strained.", "shortest_distance_across_A": "The shortest distance between an atom of the substrate and one of the film.", "interface_dipole_eV": "How far joining raises the film's levels against the substrate's, from where a common vacuum level puts them."}, "search": ["the learned potential PET-MAD, with D3's dispersion, relaxed 32 placings, and has a work of separation of 1.64 J/m² for this one, against its own bare slabs", "SiC₂N₄ ends, before relaxing and in one cell of its face, in SiN, N₃ at 0.8 Å, C₄ at 1.2 Å, N₃ at 1.6 Å", "Al₂O₃ ends, before relaxing and in one cell of its face, in Al, O₃ at 0.8 Å, Al at 1.7 Å, Al at 2.2 Å"], "other_endings": [], "bonding": "shortest distance across 1.63 Å (O–Si, the film's atom first); contacts within 1.17 times their covalent radii and 0.7 Å of both atoms' shortest: O–Si 1.3 per nm² at 1.63 Å, Al–N 3.9 per nm² at 1.85–2.02 Å", "structure": {"cell_A": [[9.39, 0.0, 0.0], [-4.695, 8.132, 0.0], [0.0, 0.0, 48.0]], "symbols": "N Si N N N C C C C N N N Si N N Si N N N C C C C N N N Si N N Si N N N C C C C N N N Si N N Si N N N C C C C N N N Si N N Si N N N C C C C N N N Si N Al O O O Al Al O O O Al Al O O O Al Al O O O Al Al O O O Al Al O O O Al Al O O O Al Al O O O Al Al O O O Al Al O O O Al Al O O O Al Al O O O Al Al O O O Al Al O O O Al Al O O O Al Al O O O Al Al O O O Al Al O O O Al Al O O O Al Al O O O Al Al O O O Al Al O O O Al Al O O O Al Al O O O Al Al O O O Al Al O O O Al Al O O O Al Al O O O Al Al O O O Al Al O O O Al Al O O O Al Al O O O Al", "substrate_atoms": 70, "positions_from_the_learned_potential_A": [[8.79, 0.7, 6.87], [-0.21, 5.19, 8.34], [1.42, 5.08, 8.32], [-1.15, 3.87, 8.1], [-0.93, 6.67, 8.34], [9.08, 0.36, 7.96], [2.34, 4.25, 8.37], [7.08, 3.46, 8.17], [-0.66, 7.87, 8.44], [3.28, 3.53, 8.39], [6.0, 3.0, 8.19], [4.19, 0.91, 8.5], [4.55, 2.52, 8.94], [-4.59, 8.11, 9.1], [4.72, 2.71, 10.55], [-4.69, 8.13, 10.74], [-3.33, 7.35, 11.38], [3.33, 7.35, 11.37], [-0.0, 1.57, 11.37], [4.69, 2.71, 11.75], [-2.35, 6.78, 11.75], [2.35, 6.78, 11.75], [-0.0, 2.71, 11.75], [-1.37, 6.21, 12.15], [1.37, 6.21, 12.15], [-0.0, 3.84, 12.15], [0.0, 5.42, 12.71], [4.69, 2.71, 12.95], [0.0, 5.42, 14.38], [4.69, 2.71, 14.63], [6.06, 1.92, 15.18], [3.33, 1.92, 15.18], [4.69, 4.29, 15.18], [0.0, 5.42, 15.58], [7.04, 1.36, 15.58], [2.35, 1.36, 15.58], [4.69, 5.42, 15.58], [8.02, 0.79, 15.98], [1.37, 0.79, 15.98], [4.69, 6.55, 15.98], [0.0, 0.0, 16.54], [0.0, 5.42, 16.79], [0.0, 0.0, 18.22], [-0.0, 5.42, 18.46], [1.37, 4.63, 19.02], [-1.37, 4.63, 19.02], [0.0, 7.0, 19.02], [0.0, 0.0, 19.42], [2.35, 4.07, 19.42], [-2.35, 4.07, 19.42], [4.69, -0.0, 19.42], [3.35, 3.49, 19.72], [6.09, 3.49, 19.87], [4.74, 1.11, 19.87], [4.69, 2.71, 20.39], [-4.64, 8.13, 20.63], [4.58, 2.72, 22.09], [8.84, 0.45, 22.1], [0.72, 0.07, 23.25], [2.72, 7.8, 22.53], [-0.78, 2.14, 22.26], [3.84, 3.51, 22.69], [-2.96, 7.52, 23.02], [1.73, 7.16, 22.72], [-0.94, 3.22, 22.7], [-1.97, 6.91, 22.83], [0.7, 6.55, 22.91], [-1.18, 4.32, 23.23], [-0.72, 5.97, 23.54], [3.13, 4.27, 23.27], [3.09, 4.38, 41.13], [2.23, 2.96, 40.92], [4.76, 4.34, 40.91], [4.64, 1.78, 40.91], [3.09, 1.67, 40.01], [3.09, 7.1, 39.76], [1.63, 1.68, 38.75], [3.83, 0.41, 38.75], [3.83, 2.94, 38.75], [3.1, 4.38, 37.87], [3.1, 1.67, 37.42], [4.54, 4.38, 36.57], [2.37, 5.63, 36.57], [2.37, 3.14, 36.57], [5.44, 3.03, 35.71], [3.1, 4.39, 35.25], [4.0, 3.03, 34.39], [3.82, 5.85, 34.39], [3.82, 0.21, 34.39], [3.09, 1.67, 33.54], [0.75, 3.03, 33.07], [4.54, 1.67, 32.22], [2.37, 2.92, 32.22], [2.37, 0.43, 32.22], [3.1, 4.38, 31.37], [3.1, 1.67, 30.9], [1.65, 4.39, 30.05], [3.82, 3.14, 30.05], [3.82, 5.63, 30.05], [5.45, 3.03, 29.18], [3.11, 4.37, 28.73], [2.18, 3.03, 27.89], [4.73, 4.3, 27.9], [4.7, 1.74, 27.84], [3.05, 1.7, 26.83], [0.75, 3.05, 26.59], [1.56, 1.73, 25.71], [3.75, 0.34, 25.65], [3.82, 2.97, 25.77], [3.05, 4.39, 25.1], [0.75, 0.32, 41.13], [4.57, 7.03, 40.92], [2.41, 0.28, 40.91], [-2.4, 5.85, 40.91], [5.44, 5.74, 40.01], [0.75, 3.03, 39.76], [3.98, 5.74, 38.75], [6.17, 4.47, 38.75], [-3.21, 7.01, 38.75], [0.75, 0.32, 37.87], [5.44, 5.74, 37.42], [2.19, 0.32, 36.57], [0.03, 1.57, 36.57], [4.72, 7.2, 36.57], [-1.6, 7.1, 35.71], [0.75, 0.32, 35.25], [-3.04, 7.1, 34.39], [1.47, 1.78, 34.39], [6.16, 4.28, 34.39], [5.44, 5.74, 33.54], [3.1, 7.1, 33.07], [-2.5, 5.74, 32.22], [4.72, 6.99, 32.22], [4.72, 4.49, 32.22], [0.75, 0.32, 31.37], [5.44, 5.74, 30.9], [8.69, 0.32, 30.05], [-3.23, 7.2, 30.05], [1.47, 1.57, 30.05], [-1.61, 7.09, 29.18], [0.74, 0.33, 28.71], [4.55, 7.1, 27.88], [2.38, 0.23, 27.88], [-2.31, 5.82, 27.79], [5.39, 5.75, 26.82], [3.11, 7.1, 26.59], [3.89, 5.77, 25.74], [6.09, 4.44, 25.68], [-3.22, 7.04, 25.73], [0.68, 0.35, 25.23], [-1.6, 4.38, 41.13], [6.92, 2.96, 40.92], [0.07, 4.34, 40.91], [-0.05, 1.78, 40.91], [7.79, 1.67, 40.01], [-1.6, 7.1, 39.76], [6.33, 1.68, 38.75], [8.52, 0.41, 38.75], [-0.87, 2.94, 38.75], [-1.6, 4.38, 37.87], [7.79, 1.67, 37.42], [-0.16, 4.38, 36.57], [-2.32, 5.63, 36.57], [7.07, 3.14, 36.57], [0.75, 3.03, 35.71], [-1.6, 4.39, 35.25], [-0.7, 3.03, 34.39], [-0.88, 5.85, 34.39], [8.51, 0.21, 34.39], [7.79, 1.67, 33.54], [5.44, 3.03, 33.07], [-0.16, 1.67, 32.22], [7.07, 2.92, 32.22], [7.07, 0.43, 32.22], [-1.6, 4.38, 31.37], [7.79, 1.67, 30.9], [6.35, 4.39, 30.05], [-0.88, 3.14, 30.05], [-0.88, 5.63, 30.05], [0.75, 3.03, 29.18], [-1.61, 4.38, 28.71], [6.88, 3.02, 27.88], [0.01, 4.34, 27.86], [-0.0, 1.79, 27.89], [7.79, 1.69, 26.88], [5.38, 3.07, 26.6], [6.31, 1.82, 25.68], [8.43, 0.39, 25.71], [-0.81, 2.94, 25.76], [-1.73, 4.2, 25.15], [5.44, 0.32, 41.13], [-0.12, 7.03, 40.92], [7.11, 0.28, 40.91], [2.3, 5.85, 40.91], [0.75, 5.74, 40.01], [5.44, 3.03, 39.76], [-0.72, 5.74, 38.75], [1.48, 4.47, 38.75], [1.48, 7.01, 38.75], [5.44, 0.32, 37.87], [0.75, 5.74, 37.42], [6.88, 0.32, 36.57], [4.72, 1.57, 36.57], [0.03, 7.2, 36.57], [3.1, 7.1, 35.71], [5.44, 0.32, 35.25], [1.65, 7.1, 34.39], [6.16, 1.78, 34.39], [1.47, 4.28, 34.39], [0.75, 5.74, 33.54], [-1.6, 7.1, 33.07], [2.19, 5.74, 32.22], [0.03, 6.99, 32.22], [0.03, 4.49, 32.22], [5.44, 0.32, 31.37], [0.75, 5.74, 30.9], [4.0, 0.32, 30.05], [1.47, 7.2, 30.05], [6.16, 1.57, 30.05], [3.11, 7.1, 29.19], [5.43, 0.32, 28.74], [-0.15, 7.06, 27.8], [7.04, 0.24, 27.86], [2.39, 5.85, 27.93], [0.88, 5.72, 26.99], [-1.67, 7.13, 26.58], [-0.94, 5.84, 25.16], [1.41, 4.48, 25.74], [1.48, 7.0, 25.76], [5.44, 0.38, 25.59]], "relaxed_positions_A": [[8.79, 0.7, 6.87], [-0.21, 5.19, 8.34], [1.42, 5.08, 8.32], [-1.15, 3.87, 8.1], [-0.93, 6.67, 8.34], [9.08, 0.36, 7.96], [2.34, 4.25, 8.37], [7.08, 3.46, 8.17], [-0.66, 7.87, 8.44], [3.28, 3.53, 8.39], [6.0, 3.0, 8.19], [4.19, 0.91, 8.5], [4.55, 2.52, 8.94], [-4.59, 8.11, 9.1], [4.72, 2.71, 10.55], [-4.69, 8.13, 10.74], [-3.33, 7.35, 11.38], [3.33, 7.35, 11.37], [-0.0, 1.57, 11.37], [4.69, 2.71, 11.75], [-2.35, 6.78, 11.75], [2.35, 6.78, 11.75], [0.0, 2.71, 11.75], [-1.37, 6.21, 12.15], [1.37, 6.21, 12.15], [0.0, 3.84, 12.15], [0.0, 5.42, 12.71], [4.69, 2.71, 12.95], [0.0, 5.42, 14.38], [4.69, 2.71, 14.63], [6.06, 1.92, 15.18], [3.33, 1.92, 15.18], [4.69, 4.29, 15.18], [0.0, 5.42, 15.58], [7.04, 1.36, 15.58], [2.35, 1.36, 15.58], [4.69, 5.42, 15.58], [8.02, 0.79, 15.98], [1.37, 0.79, 15.98], [4.69, 6.55, 15.98], [0.0, 0.0, 16.54], [0.0, 5.42, 16.79], [0.0, 0.0, 18.22], [0.0, 5.42, 18.46], [1.37, 4.63, 19.02], [-1.37, 4.63, 19.02], [0.0, 7.0, 19.02], [0.0, 0.0, 19.42], [2.35, 4.07, 19.42], [-2.35, 4.07, 19.42], [4.69, 0.0, 19.42], [3.35, 3.48, 19.73], [6.07, 3.47, 19.8], [4.73, 1.12, 19.83], [4.69, 2.71, 20.39], [-4.67, 8.15, 20.63], [4.64, 2.76, 22.06], [8.86, 0.47, 22.14], [0.75, 0.08, 23.25], [2.75, 7.82, 22.56], [-0.77, 2.17, 22.24], [3.87, 3.51, 22.68], [-2.9, 7.56, 23.04], [1.77, 7.15, 22.77], [-0.9, 3.25, 22.7], [-1.88, 6.98, 22.9], [0.79, 6.47, 22.92], [-1.14, 4.35, 23.22], [-0.64, 6.0, 23.6], [3.13, 4.24, 23.27], [3.08, 4.35, 41.13], [2.21, 2.93, 40.91], [4.74, 4.31, 40.91], [4.63, 1.75, 40.91], [3.08, 1.64, 40.01], [3.08, 7.06, 39.75], [1.61, 1.64, 38.75], [3.81, 0.37, 38.75], [3.81, 2.91, 38.75], [3.08, 4.35, 37.87], [3.08, 1.64, 37.42], [4.52, 4.35, 36.56], [2.36, 5.6, 36.56], [2.36, 3.1, 36.56], [5.43, 3.0, 35.71], [3.08, 4.35, 35.24], [3.98, 3.0, 34.39], [3.8, 5.81, 34.39], [3.8, 0.18, 34.39], [3.08, 1.64, 33.54], [0.73, 3.0, 33.07], [4.52, 1.64, 32.22], [2.36, 2.89, 32.22], [2.36, 0.39, 32.22], [3.08, 4.35, 31.36], [3.08, 1.64, 30.9], [1.64, 4.35, 30.04], [3.8, 3.1, 30.04], [3.8, 5.6, 30.04], [5.44, 3.02, 29.18], [3.09, 4.33, 28.73], [2.16, 2.99, 27.88], [4.72, 4.25, 27.89], [4.7, 1.63, 27.78], [3.01, 1.67, 26.79], [0.73, 3.02, 26.59], [1.54, 1.71, 25.7], [3.74, 0.31, 25.68], [3.8, 2.95, 25.77], [3.03, 4.36, 25.11], [0.73, 0.29, 41.13], [4.56, 6.99, 40.91], [2.4, 0.25, 40.91], [-2.42, 5.82, 40.91], [5.43, 5.71, 40.01], [0.73, 3.0, 39.75], [3.96, 5.71, 38.75], [6.16, 4.44, 38.75], [-3.23, 6.98, 38.75], [0.73, 0.29, 37.87], [5.43, 5.71, 37.42], [2.17, 0.29, 36.56], [0.01, 1.54, 36.56], [4.7, 7.17, 36.56], [-1.62, 7.06, 35.71], [0.73, 0.29, 35.24], [-3.06, 7.06, 34.39], [1.45, 1.75, 34.39], [6.15, 4.25, 34.39], [5.43, 5.71, 33.54], [3.08, 7.06, 33.07], [-2.52, 5.71, 32.22], [4.7, 6.96, 32.22], [4.7, 4.46, 32.22], [0.73, 0.29, 31.36], [5.43, 5.71, 30.9], [8.68, 0.29, 30.04], [-3.24, 7.17, 30.04], [1.45, 1.54, 30.04], [-1.64, 7.06, 29.18], [0.72, 0.31, 28.71], [4.52, 7.07, 27.87], [2.35, 0.2, 27.88], [-2.32, 5.8, 27.79], [5.37, 5.72, 26.82], [3.09, 7.06, 26.55], [3.89, 5.74, 25.72], [6.08, 4.42, 25.67], [-3.24, 7.0, 25.72], [0.67, 0.32, 25.23], [-1.62, 4.35, 41.13], [6.9, 2.93, 40.91], [0.05, 4.31, 40.91], [-0.07, 1.75, 40.91], [7.77, 1.64, 40.01], [-1.62, 7.06, 39.75], [6.31, 1.64, 38.75], [8.5, 0.37, 38.75], [-0.88, 2.91, 38.75], [-1.62, 4.35, 37.87], [7.77, 1.64, 37.42], [-0.17, 4.35, 36.56], [-2.34, 5.6, 36.56], [7.05, 3.1, 36.56], [0.73, 3.0, 35.71], [-1.62, 4.35, 35.24], [-0.71, 3.0, 34.39], [-0.9, 5.81, 34.39], [8.49, 0.18, 34.39], [7.77, 1.64, 33.54], [5.43, 3.0, 33.07], [-0.17, 1.64, 32.22], [7.05, 2.89, 32.22], [7.05, 0.39, 32.22], [-1.62, 4.35, 31.36], [7.77, 1.64, 30.9], [6.33, 4.35, 30.04], [-0.9, 3.1, 30.04], [-0.89, 5.6, 30.04], [0.73, 2.99, 29.19], [-1.62, 4.35, 28.71], [6.87, 3.0, 27.88], [-0.01, 4.31, 27.84], [-0.03, 1.76, 27.88], [7.77, 1.68, 26.84], [5.38, 3.04, 26.56], [6.28, 1.76, 25.7], [8.43, 0.35, 25.7], [-0.82, 2.92, 25.72], [-1.74, 4.19, 25.14], [5.42, 0.29, 41.13], [-0.14, 6.99, 40.91], [7.09, 0.25, 40.91], [2.28, 5.82, 40.91], [0.73, 5.71, 40.01], [5.43, 3.0, 39.75], [-0.73, 5.71, 38.75], [1.46, 4.44, 38.75], [1.46, 6.98, 38.75], [5.43, 0.29, 37.87], [0.73, 5.71, 37.42], [6.87, 0.29, 36.56], [4.7, 1.54, 36.56], [0.01, 7.17, 36.56], [3.08, 7.06, 35.71], [5.43, 0.29, 35.24], [1.64, 7.06, 34.39], [6.15, 1.75, 34.39], [1.45, 4.25, 34.39], [0.73, 5.71, 33.54], [-1.62, 7.06, 33.07], [2.17, 5.71, 32.22], [0.01, 6.96, 32.22], [0.01, 4.46, 32.22], [5.43, 0.29, 31.36], [0.73, 5.71, 30.9], [3.98, 0.29, 30.04], [1.45, 7.17, 30.04], [6.15, 1.54, 30.04], [3.1, 7.05, 29.19], [5.42, 0.28, 28.81], [-0.14, 7.06, 27.77], [6.97, 0.22, 27.81], [2.37, 5.82, 27.93], [0.87, 5.68, 26.96], [-1.7, 7.11, 26.58], [-0.93, 5.82, 25.2], [1.39, 4.44, 25.72], [1.46, 6.97, 25.77], [5.4, 0.35, 26.1]], "largest_force_eV_per_A": 0.045}, "notes_on_the_results": {"warnings": ["Alone, the slab of SiC₂N₄ has states deep in its gap, as a face that isn't fully reconstructed does. Its bare levels, the dipole and the work may therefore be far from a real surface's, and so may the line-up where the crystals hardly bond.", "The joined cell has rearranged, moving an atom of N in SiC₂N₄ by 2.5 Å and an atom of Al in Al₂O₃ by 1.3 Å, and another search could end elsewhere.", "Alone, the slab of SiC₂N₄ has rearranged, moving an atom of N by 2.8 Å. Its bare levels are that slab's, and the work is measured against it.", "The method joins the film to the table's slab again only where under 0.5 J/m² of work is left, so this joined cell is the search's own, and may not be the lowest. A lower one would have a higher work, and could have another line-up and dipole.", "The comparison with measurements had each search's own bare slabs and joined cell, so it doesn't test a work that is found this way."], "why_null": "Values of bare_ionisation_energy_eV, bare_electron_affinity_eV and interface_dipole_eV that aren't known to be sound are left out."}, "run_times": ["structure search with the learned potential PET-MAD and D3 (230 atoms): 1,092 s on 16 vCPUs (Intel Xeon).", "r²SCAN+rVV10 potentials and edges of a bulk crystal in our DFT code, 2 runs (10 to 14 atoms): 5 to 8 s each on 16 vCPUs (AMD EPYC).", "HSE06 band edges of a bulk crystal in our DFT code, 2 runs (10 to 14 atoms): 7 to 20 s each on 16 vCPUs (AMD EPYC, Intel Xeon).", "r²SCAN+rVV10 relaxation of a slab in our DFT code, 3 runs (70 to 230 atoms): 55 to 387 s each on 16 vCPUs (AMD EPYC).", "r²SCAN+rVV10 single point of a slab in our DFT code, 3 runs (70 to 230 atoms): 32 to 215 s each on 16 vCPUs (AMD EPYC).", "r²SCAN+rVV10 single point of the table's slab in our DFT code (70 atoms): 53 s on 16 vCPUs (Intel Xeon).", "HSE06 band edges of SiC₂N₄, at listed points and over the zone, in our DFT code (14 atoms): 13 s on 16 vCPUs (AMD EPYC).", "HSE06 band edges of Al₂O₃, at listed points and over the zone, in our DFT code (10 atoms): 9 s on 16 vCPUs (AMD EPYC)."]}